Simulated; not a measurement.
{"material": "Ia-3 Dy₂O₃(110) on R-3m RbDyS₂(11-20)", "family": "junctions of semiconductors and insulators", "design": {"substrate": "RbDyS2", "film": "Dy2O3", "fit": 1}, "method": "One abrupt interface between two stoichiometric slabs in vacuum, at 0 K, with the film strained to the substrate. Indices are on the axes of each space group's standard setting. Each crystal was relaxed beforehand in r²SCAN+rVV10 in VASP. The learned potential PET-MAD ranked its faces and endings, and with D3 chose the arrangement, and but for magnetic metals and some other magnets set the film's thinning and inner displacements and each slab's far face, which DFT holds as they are. r²SCAN+rVV10 in our DFT code (PAW, 480 eV, dipole correction) relaxed up to 6 Å on each side of the interface, and the same atoms of each slab alone, for up to three pairs of endings. The values are those of the pair with the highest work of separation less the cost of its two cuts, which is the potential's less what the bare slabs gain in DFT. Band edges are those of the unstrained bulk crystals in HSE06, plus any spin–orbit shift from r²SCAN in VASP, lined up by the atoms' potentials in each slab's middle, and followed to the interface along any field there.", "check_against_measurements": {"summary": "The valence offsets were compared with published measurements on 103 pairs, whatever face was measured, and the conduction offsets on 40, many of them derived from measured gaps. They were 0.91 and 0.93 eV off (root mean square). Half of the valence offsets were within 0.38 eV, but 19 missed by over 1 eV, and the worst by 3.9 eV. Sorted afterwards, those with a face that is said to be made neutral by a partly filled plane, or with a warning of a field, did no better than predicting no change, and those with a gap of over 6 eV were about 1.2 eV off. The work and the dipole are unchecked. About a fifth of the library was added after this comparison: most of its magnets, ordered alloys and semimetals, every crystal of over 24 atoms, and those with Pr, Nd or a noble gas.", "properties": {"valence offset": {"bar": "missed, with a mean error in a change of 0.92 eV, against a bar of 0.35 and 1.76 for predicting no change", "least_change_taken_as_resolved": "0.95 eV"}, "conduction offset": {"bar": "missed, with a mean error in a change of 0.70 eV, against a bar of 0.35 and 1.42 for predicting no change", "least_change_taken_as_resolved": "0.95 eV"}}}, "known_limit": "Where our DFT code holds a lanthanide's 4f shell in the core, it uses pslibrary's PAW files with an added f projector. That projector was set by agreement with VASP, so a repeat in VASP isn't wholly independent.", "warnings": ["The 4f electrons of Dy are held in the core, as for a trivalent atom, by pslibrary's PAW files with an added f projector that was set by agreement with VASP.", "Only those faces of Dy₂O₃ that have small cells were tried, so it may have one of lower energy.", "Nothing tests how far the two crystals would react in time, or whether this interface could be grown. Other faces, endings or oxygen contents can give very different values."], "substrate": {"formula": "RbDyS2", "space_group": "R-3m", "lattice_lengths_A": [4.041, 4.041, 22.827], "face": "(11-20)", "cells_in_the_ending": 1, "outer_planes_before_relaxing": "RbDyS₂, RbDyS₂ at 2.0 Å", "on_the_relaxed_bare_face": "each element's outermost atom lies at a depth of 0.0 Å for Rb, 0.3 Å for S and 0.7 Å for Dy", "hse06_gap_eV": 3.14, "r2scan_rvv10_gap_without_spin_orbit_coupling_eV": 2.6, "spin_orbit_coupling_included": true, "bare_ionisation_energy_eV": 5.22, "bare_electron_affinity_eV": 2.08}, "film": {"formula": "Dy2O3", "space_group": "Ia-3", "lattice_lengths_A": [10.57, 10.57, 10.57], "face": "(110)", "cells_in_the_ending": 1, "outer_planes_before_relaxing": "Dy₃O₃, DyO₃ at 0.4 Å, DyO₃ at 1.9 Å, Dy₃O₂ at 2.2 Å", "on_the_relaxed_bare_face": "each element's outermost atom lies at a depth of 0.0 Å for O and 0.1 Å for Dy", "note": "The lattice lengths are the unstrained crystal's, and the bare levels the strained film's.", "hse06_gap_eV": 5.49, "r2scan_rvv10_gap_without_spin_orbit_coupling_eV": 4.43, "spin_orbit_coupling_included": true, "bare_ionisation_energy_eV": 5.87, "bare_electron_affinity_eV": 0.38}, "fit": "2 cells of Dy₂O₃(110) on 3 of RbDyS₂(11-20), with [1-11] along [2-201], in 159.8 Å² and 308 atoms; the film is strained by +4.7% and −3.5% in the plane and −0.2% along its normal", "values": {"valence_offset_eV": -1.44, "conduction_offset_eV": 0.91, "work_of_separation_J_per_m2": 1.03, "shortest_distance_across_A": 2.18, "interface_dipole_eV": -0.79, "alignment": "straddling (type I), with the lower conduction edge in RbDyS₂ and the higher valence edge in RbDyS₂"}, "standard_errors": {"work_of_separation_J_per_m2": 0.01, "interface_dipole_eV": 0.09, "shortest_distance_across_A": 0.01}, "definitions": {"valence_offset_eV": "The film's valence edge less the substrate's.", "conduction_offset_eV": "The film's conduction edge less the substrate's.", "work_of_separation_J_per_m2": "The energy to part the interface into two relaxed slabs, with the film still strained.", "shortest_distance_across_A": "The shortest distance between an atom of the substrate and one of the film.", "interface_dipole_eV": "How far joining raises the film's levels against the substrate's, from where a common vacuum level puts them.", "standard_errors": "Rough allowances for tied endings, a field in a slab, charge in r²SCAN's bands or a semimetal's gap on the k-mesh. They aren't statistical, and leave out the method's own error."}, "search": ["the learned potential PET-MAD, with D3's dispersion, relaxed 32 placings of 2 pairs of endings, and has a work of separation of 1.06 J/m² for this one", "RbDyS₂ ends, before relaxing and in one cell of its face, in RbDyS₂, RbDyS₂ at 2.0 Å", "Dy₂O₃ ends, before relaxing and in one cell of its face, in Dy₃O₃, DyO₃ at 0.4 Å, DyO₃ at 1.9 Å, Dy₃O₂ at 2.2 Å", "the potential has no spin, and was given Y in place of Dy"], "other_endings": ["in the same DFT with Dy₂O₃ ending in DyO₃, Dy₃O₂ at 0.4 Å, O at 0.6 Å, Dy₃O₃ at 2.1 Å, which ranks 0.00 J/m² behind: valence offset −1.45 eV, conduction offset +0.90 eV, dipole −0.61 eV and work of separation 1.02 J/m², with a bare ionisation energy of 6.06 eV for Dy₂O₃ and O–Dy nearest across (its joined cell's furthest atom, of O, moved 1.25 Å; less sure, for a rearranged joined cell)", "another pair of endings ties with the first, in this ranking or in the potential's alone, so its values could have come first"], "bonding": "shortest distance across 2.18 Å (O–Dy, the film's atom first); contacts within 1.17 times their covalent radii and 0.7 Å of both atoms' shortest: O–Dy 1.9 per nm² at 2.18–2.19 Å, Dy–S 3.8 per nm² at 2.71–3.39 Å, O–Rb 2.5 per nm² at 2.73–2.86 Å", "structure": {"cell_A": [[-4.666, 7.609, 0.0], [-16.333, -7.609, 0.0], [0.0, 0.0, 50.4]], "symbols": "Rb Dy S S Rb Dy S S Rb Dy S S Rb Dy S S Rb Dy S S Rb Dy S S Rb Dy S S Rb Dy S S Rb Dy S S Rb Dy S S Rb Dy S S Rb Dy S S Rb Dy S S Rb Dy S S Rb Dy S S Rb Dy S S Rb Dy S S Rb Dy S S Rb Dy S S Rb Dy S S Rb Dy S S Rb Dy S S Rb Dy S S Rb Dy S S Rb Dy S S Rb Dy S S Rb Dy S S O Dy O O Dy Dy O O Dy O Dy O O O Dy Dy O O O Dy O Dy O O Dy Dy O O Dy O Dy O O O Dy Dy O O O Dy O Dy O O Dy Dy O O Dy O Dy O O O Dy Dy O O O Dy O Dy O O Dy Dy O O Dy O Dy O O O Dy Dy O O O Dy O Dy O O Dy Dy O O Dy O Dy O O O Dy Dy O O O Dy O Dy O O Dy Dy O O Dy O Dy O O O Dy Dy O O O Dy O Dy O O Dy Dy O O Dy O Dy O O O Dy Dy O O O Dy O Dy O O Dy Dy O O Dy O Dy O O O Dy Dy O O O Dy O Dy O O Dy Dy O O Dy O Dy O O O Dy Dy O O O Dy O Dy O O Dy Dy O O Dy O Dy O O O Dy Dy O O O Dy", "substrate_atoms": 108, "positions_from_the_learned_potential_A": [[-7.0, 0.0, 7.21], [-9.33, 3.81, 7.9], [-11.49, 2.4, 7.49], [-7.17, 5.21, 7.49], [-10.5, 0.0, 9.46], [-5.83, 3.81, 9.41], [-8.11, 2.25, 9.59], [-5.88, -2.25, 9.59], [-7.0, -0.0, 11.6], [-9.33, 3.81, 11.64], [-11.66, 2.35, 11.56], [-7.01, 5.26, 11.57], [-10.5, 0.0, 13.61], [-5.83, 3.8, 13.61], [-8.17, 2.33, 13.61], [-5.83, -2.33, 13.61], [-7.0, 0.0, 15.63], [-9.33, 3.8, 15.63], [-11.67, 2.33, 15.63], [-7.0, 5.28, 15.63], [-10.5, 0.0, 17.65], [-5.83, 3.8, 17.65], [-8.17, 2.33, 17.65], [-5.83, -2.33, 17.65], [-7.0, 0.03, 19.67], [-9.34, 3.82, 19.65], [-11.65, 2.36, 19.64], [-7.01, 5.28, 19.65], [-10.48, -0.02, 21.6], [-5.88, 3.79, 21.71], [-8.2, 2.37, 21.7], [-5.84, -2.24, 21.7], [-14.3, 0.0, 23.79], [-9.39, 3.91, 23.64], [-11.52, 2.24, 23.45], [-7.03, 5.3, 23.71], [-16.33, -7.61, 7.21], [-18.66, -3.8, 7.9], [-4.49, 2.4, 7.49], [-16.5, -2.4, 7.49], [-3.5, 0.0, 9.46], [-15.16, -3.8, 9.41], [-17.45, -5.36, 9.59], [-3.55, 5.36, 9.59], [-21.0, -0.0, 11.6], [-18.67, -3.8, 11.64], [-4.66, 2.35, 11.56], [-16.34, -2.35, 11.57], [-3.5, 0.0, 13.61], [-15.17, -3.8, 13.61], [-17.5, -5.28, 13.61], [-3.5, 5.28, 13.61], [-0.0, 0.0, 15.63], [-2.33, 3.8, 15.63], [-4.67, 2.33, 15.63], [-16.33, -2.33, 15.63], [-3.5, 0.0, 17.65], [-15.17, -3.8, 17.65], [-17.5, -5.28, 17.65], [-3.5, 5.28, 17.65], [-4.67, 7.6, 19.68], [-2.33, 3.77, 19.69], [-4.66, 2.32, 19.65], [-16.32, -2.39, 19.71], [-3.47, -0.02, 21.76], [-15.19, -3.81, 21.88], [-17.47, -5.38, 21.83], [-3.55, 5.21, 21.67], [-7.18, 0.05, 23.6], [-2.52, 3.67, 23.7], [-4.79, 2.21, 23.6], [-16.71, -2.29, 23.52], [-14.0, 0.0, 7.21], [-11.66, -3.8, 7.9], [-13.82, -5.21, 7.49], [-9.5, -2.4, 7.49], [-17.5, 0.0, 9.46], [-8.17, -3.8, 9.41], [-15.11, 2.25, 9.59], [-12.88, -2.25, 9.59], [-14.0, -0.0, 11.6], [-11.67, -3.8, 11.64], [-13.99, -5.25, 11.56], [-9.34, -2.35, 11.57], [-17.5, 0.0, 13.61], [-8.17, -3.8, 13.61], [-15.17, 2.33, 13.61], [-12.83, -2.33, 13.61], [-14.0, 0.0, 15.63], [-11.67, -3.8, 15.63], [-14.0, -5.28, 15.63], [-9.33, -2.33, 15.63], [-17.5, 0.0, 17.65], [-8.17, -3.8, 17.65], [-15.17, 2.33, 17.65], [-12.83, -2.33, 17.65], [-13.97, -0.01, 19.65], [-11.68, -3.8, 19.63], [-14.02, -5.24, 19.71], [-9.34, -2.33, 19.63], [-17.46, 0.01, 21.55], [-8.13, -3.76, 21.72], [-15.07, 2.3, 21.59], [-12.89, -2.26, 21.73], [-20.41, -0.02, 23.58], [-11.48, -3.74, 23.43], [-13.64, -5.33, 23.75], [-9.31, -2.22, 23.66], [-5.4, -1.99, 43.19], [-9.08, 0.35, 43.02], [-10.43, 2.04, 43.15], [-14.95, 1.77, 42.93], [-8.91, 3.81, 42.84], [-9.5, -3.82, 42.79], [-8.53, -1.81, 42.96], [-13.18, -2.18, 42.57], [-4.03, -0.38, 42.64], [-7.66, 1.87, 42.6], [-6.79, -2.1, 41.48], [-10.89, -3.59, 41.22], [-10.16, -0.08, 41.22], [-12.79, 3.56, 41.19], [-11.34, 1.9, 41.12], [-6.01, 1.93, 41.16], [-13.02, 0.33, 40.97], [-9.95, 3.87, 40.95], [-5.44, -0.25, 40.94], [-11.92, -1.63, 40.86], [-7.65, 1.77, 39.53], [-9.41, -3.57, 39.4], [-7.79, -1.79, 39.44], [-7.7, 5.51, 39.31], [-3.91, -0.01, 39.2], [-9.14, 0.0, 39.2], [-15.27, 2.08, 39.09], [-10.52, 1.78, 39.01], [-8.9, 3.57, 39.0], [-10.63, -1.79, 38.9], [-6.43, 1.61, 37.57], [-12.86, 0.22, 37.51], [-8.4, -3.88, 37.48], [-5.27, -0.38, 37.4], [-7.0, -1.91, 37.32], [-12.27, -1.97, 37.36], [-10.21, 4.06, 37.26], [-8.14, 0.09, 37.18], [-7.4, 3.56, 37.2], [-11.58, 2.11, 37.1], [-10.68, -1.96, 35.79], [-14.34, 0.26, 35.72], [-5.21, 2.1, 35.73], [-10.01, 1.78, 35.53], [-9.44, -3.81, 35.48], [-8.86, 3.8, 35.48], [-7.7, 5.81, 35.43], [-7.84, -2.11, 35.23], [-9.2, -0.28, 35.23], [-12.87, 1.94, 35.16], [-11.96, -2.12, 33.85], [-10.32, 4.03, 33.75], [-4.91, -0.1, 33.78], [-7.51, 3.53, 33.69], [-6.05, 1.9, 33.63], [-11.28, 1.95, 33.59], [-7.78, 0.36, 33.55], [-10.48, -3.74, 33.48], [-10.68, -0.23, 33.44], [-6.62, -1.62, 33.38], [-12.91, 1.77, 32.05], [-8.83, 4.02, 31.96], [-13.04, -1.79, 31.95], [-8.27, -2.1, 31.87], [-9.15, -0.01, 31.74], [-3.9, -0.01, 31.75], [-10.03, 2.08, 31.62], [-5.26, 1.78, 31.55], [-9.47, -4.04, 31.53], [-5.38, -1.79, 31.44], [-11.66, 1.61, 30.09], [-7.56, 0.24, 30.04], [-7.83, 3.74, 29.97], [-10.51, -0.36, 29.94], [-12.22, -1.9, 29.89], [-7.04, -1.97, 29.92], [-10.8, -3.57, 29.82], [-13.4, 0.12, 29.68], [-12.67, 3.56, 29.75], [-6.3, 2.16, 29.63], [-5.56, -2.07, 28.26], [-9.01, 0.34, 28.24], [-10.4, 2.14, 28.26], [-15.33, 1.86, 27.94], [-8.86, 3.81, 27.92], [-9.39, -3.87, 28.06], [-8.42, -1.8, 28.02], [-12.91, -2.11, 27.77], [-4.06, -0.25, 27.7], [-7.55, 2.04, 27.58], [-6.85, -2.17, 26.47], [-11.39, -3.72, 25.61], [-10.07, -0.0, 26.37], [-12.63, 3.5, 26.53], [-11.32, 1.89, 26.14], [-5.86, 2.1, 26.2], [-12.85, 0.19, 26.11], [-9.85, 3.9, 25.77], [-5.86, -0.17, 26.14], [-11.52, -1.51, 26.16], [-15.9, -1.99, 43.19], [-19.58, 0.35, 43.02], [-16.27, -5.57, 43.15], [-4.45, 1.77, 42.93], [-14.74, -3.8, 42.84], [-3.67, 3.79, 42.79], [-19.03, -1.81, 42.96], [-7.34, 5.43, 42.57], [-14.53, -0.38, 42.64], [-13.5, -5.74, 42.6], [-17.29, -2.1, 41.48], [-5.06, 4.02, 41.22], [-20.66, -0.08, 41.22], [-2.29, 3.56, 41.19], [-17.17, -5.71, 41.12], [-16.51, 1.93, 41.16], [-2.52, 0.33, 40.97], [-15.79, -3.74, 40.95], [-15.94, -0.25, 40.94], [-6.09, 5.98, 40.86], [-13.48, -5.84, 39.53], [-3.58, 4.04, 39.4], [-18.29, -1.79, 39.44], [-13.53, -2.1, 39.31], [-14.41, -0.01, 39.2], [-19.64, 0.0, 39.2], [-4.78, 2.08, 39.09], [-16.35, -5.83, 39.01], [-14.73, -4.04, 39.0], [-4.8, 5.82, 38.9], [-16.93, 1.61, 37.57], [-2.36, 0.22, 37.51], [-2.56, 3.73, 37.48], [-15.77, -0.38, 37.4], [-17.5, -1.91, 37.32], [-6.43, 5.64, 37.36], [-16.04, -3.55, 37.26], [-18.64, 0.09, 37.18], [-13.23, -4.05, 37.2], [-17.42, -5.5, 37.1], [-4.84, 5.65, 35.79], [-3.84, 0.26, 35.72], [-15.7, 2.1, 35.73], [-15.84, -5.82, 35.53], [-3.6, 3.8, 35.48], [-14.69, -3.81, 35.48], [-13.53, -1.8, 35.43], [-18.34, -2.11, 35.23], [-19.7, -0.28, 35.23], [-2.37, 1.94, 35.16], [-6.12, 5.49, 33.85], [-16.15, -3.58, 33.75], [-15.41, -0.1, 33.78], [-13.34, -4.08, 33.69], [-16.55, 1.9, 33.63], [-17.11, -5.66, 33.59], [-18.27, 0.36, 33.55], [-4.65, 3.87, 33.48], [-4.85, 7.38, 33.44], [-17.12, -1.62, 33.38], [-2.42, 1.77, 32.05], [-14.66, -3.59, 31.96], [-7.21, 5.82, 31.95], [-18.77, -2.1, 31.87], [-19.65, -0.01, 31.74], [-14.4, -0.01, 31.75], [-15.86, -5.53, 31.62], [-15.76, 1.78, 31.55], [-3.64, 3.57, 31.53], [-15.88, -1.79, 31.44], [-1.21, 1.57, 30.13], [-18.1, 0.19, 30.05], [-13.61, -3.89, 30.04], [-4.71, 7.19, 29.94], [-6.45, 5.68, 29.84], [-17.48, -1.99, 29.88], [-4.93, 4.07, 29.77], [-2.96, 0.06, 29.71], [-18.46, -4.05, 29.72], [-12.17, -5.52, 29.66], [-15.84, -1.92, 28.31], [-19.59, 0.17, 28.26], [-16.26, -5.55, 28.39], [-4.72, 1.85, 28.02], [-14.65, -3.79, 28.03], [-3.55, 3.87, 27.91], [-18.68, -1.83, 27.89], [-7.38, 5.54, 27.75], [-14.41, -0.23, 27.66], [-13.51, -5.73, 27.74], [-17.02, -2.15, 26.3], [-5.15, 4.18, 26.51], [-20.7, -0.05, 26.3], [-18.54, -3.99, 25.85], [-17.08, -5.67, 26.41], [-16.78, 1.85, 26.18], [-2.45, 0.46, 26.42], [-15.77, -3.88, 26.22], [-16.04, -0.16, 26.04], [-6.05, 6.11, 26.11]], "relaxed_positions_A": [[-7.0, 0.0, 7.21], [-9.33, 3.81, 7.9], [-11.49, 2.4, 7.49], [-7.17, 5.21, 7.49], [-10.5, 0.0, 9.46], [-5.83, 3.81, 9.41], [-8.11, 2.25, 9.59], [-5.88, -2.25, 9.59], [-7.0, -0.0, 11.6], [-9.33, 3.81, 11.64], [-11.66, 2.35, 11.56], [-7.01, 5.26, 11.57], [-10.5, 0.0, 13.61], [-5.83, 3.8, 13.61], [-8.17, 2.33, 13.61], [-5.83, -2.33, 13.61], [-7.0, 0.0, 15.63], [-9.33, 3.8, 15.63], [-11.67, 2.33, 15.63], [-7.0, 5.28, 15.63], [-10.5, 0.0, 17.65], [-5.83, 3.8, 17.65], [-8.17, 2.33, 17.65], [-5.83, -2.33, 17.65], [-7.0, 0.02, 19.67], [-9.34, 3.82, 19.64], [-11.66, 2.37, 19.63], [-7.01, 5.28, 19.64], [-10.48, -0.02, 21.59], [-5.87, 3.79, 21.7], [-8.2, 2.37, 21.69], [-5.84, -2.25, 21.71], [-14.3, 0.02, 23.78], [-9.38, 3.89, 23.62], [-11.52, 2.24, 23.43], [-7.04, 5.28, 23.71], [-16.33, -7.61, 7.21], [-18.66, -3.8, 7.9], [-4.49, 2.4, 7.49], [-16.5, -2.4, 7.49], [-3.5, 0.0, 9.46], [-15.16, -3.8, 9.41], [-17.45, -5.36, 9.59], [-3.55, 5.36, 9.59], [-21.0, -0.0, 11.6], [-18.67, -3.8, 11.64], [-4.66, 2.35, 11.56], [-16.34, -2.35, 11.57], [-3.5, 0.0, 13.61], [-15.17, -3.8, 13.61], [-17.5, -5.28, 13.61], [-3.5, 5.28, 13.61], [0.0, 0.0, 15.63], [-2.33, 3.8, 15.63], [-4.67, 2.33, 15.63], [-16.33, -2.33, 15.63], [-3.5, 0.0, 17.65], [-15.17, -3.8, 17.65], [-17.5, -5.28, 17.65], [-3.5, 5.28, 17.65], [-4.69, 7.6, 19.68], [-2.33, 3.78, 19.67], [-4.66, 2.32, 19.65], [-16.32, -2.39, 19.7], [-3.47, -0.02, 21.77], [-15.19, -3.8, 21.87], [-17.47, -5.37, 21.85], [-3.55, 5.21, 21.66], [-7.17, 0.05, 23.61], [-2.52, 3.68, 23.69], [-4.78, 2.23, 23.59], [-16.71, -2.28, 23.51], [-14.0, 0.0, 7.21], [-11.66, -3.8, 7.9], [-13.82, -5.21, 7.49], [-9.5, -2.4, 7.49], [-17.5, 0.0, 9.46], [-8.17, -3.8, 9.41], [-15.11, 2.25, 9.59], [-12.88, -2.25, 9.59], [-14.0, -0.0, 11.6], [-11.67, -3.8, 11.64], [-13.99, -5.25, 11.56], [-9.34, -2.35, 11.57], [-17.5, 0.0, 13.61], [-8.17, -3.8, 13.61], [-15.17, 2.33, 13.61], [-12.83, -2.33, 13.61], [-14.0, 0.0, 15.63], [-11.67, -3.8, 15.63], [-14.0, -5.28, 15.63], [-9.33, -2.33, 15.63], [-17.5, 0.0, 17.65], [-8.17, -3.8, 17.65], [-15.17, 2.33, 17.65], [-12.83, -2.33, 17.65], [-13.97, -0.01, 19.65], [-11.68, -3.8, 19.62], [-14.02, -5.24, 19.7], [-9.34, -2.33, 19.63], [-17.46, 0.03, 21.56], [-8.13, -3.76, 21.71], [-15.08, 2.32, 21.59], [-12.88, -2.26, 21.73], [-20.42, -0.02, 23.56], [-11.49, -3.75, 23.43], [-13.66, -5.31, 23.75], [-9.31, -2.23, 23.66], [-5.4, -1.99, 43.15], [-9.08, 0.35, 42.98], [-10.43, 2.04, 43.1], [-14.95, 1.77, 42.88], [-8.91, 3.81, 42.79], [-9.5, -3.83, 42.74], [-8.53, -1.81, 42.92], [-13.17, -2.19, 42.52], [-4.02, -0.38, 42.59], [-7.66, 1.86, 42.55], [-6.79, -2.1, 41.43], [-10.89, -3.59, 41.17], [-10.15, -0.08, 41.17], [-12.79, 3.55, 41.15], [-11.33, 1.89, 41.07], [-6.01, 1.93, 41.11], [-13.02, 0.32, 40.92], [-9.95, 3.86, 40.9], [-5.44, -0.25, 40.89], [-11.92, -1.64, 40.81], [-7.65, 1.76, 39.48], [-9.41, -3.58, 39.35], [-7.78, -1.8, 39.39], [-7.7, 5.51, 39.26], [-3.9, -0.01, 39.15], [-9.14, -0.0, 39.15], [-15.27, 2.08, 39.05], [-10.51, 1.78, 38.96], [-8.89, 3.57, 38.95], [-10.63, -1.8, 38.85], [-6.43, 1.6, 37.52], [-12.86, 0.21, 37.47], [-8.39, -3.89, 37.43], [-5.27, -0.38, 37.35], [-7.0, -1.92, 37.28], [-12.26, -1.97, 37.31], [-10.2, 4.06, 37.22], [-8.13, 0.08, 37.13], [-7.4, 3.56, 37.16], [-11.58, 2.1, 37.05], [-10.67, -1.96, 35.75], [-14.33, 0.26, 35.68], [-5.2, 2.09, 35.68], [-10.01, 1.78, 35.48], [-9.43, -3.82, 35.43], [-8.85, 3.79, 35.43], [-7.7, 5.81, 35.38], [-7.83, -2.11, 35.18], [-9.2, -0.28, 35.18], [-12.86, 1.94, 35.11], [-11.95, -2.13, 33.8], [-10.31, 4.03, 33.7], [-4.91, -0.11, 33.73], [-7.5, 3.53, 33.64], [-6.04, 1.9, 33.58], [-11.27, 1.95, 33.54], [-7.77, 0.35, 33.5], [-10.48, -3.75, 33.43], [-10.68, -0.24, 33.39], [-6.62, -1.63, 33.33], [-12.91, 1.76, 32.01], [-8.82, 4.02, 31.92], [-13.04, -1.8, 31.9], [-8.27, -2.1, 31.82], [-9.14, -0.01, 31.7], [-3.9, -0.01, 31.7], [-10.02, 2.07, 31.57], [-5.25, 1.77, 31.5], [-9.47, -4.04, 31.48], [-5.38, -1.79, 31.39], [-11.66, 1.61, 30.05], [-7.55, 0.24, 30.01], [-7.82, 3.73, 29.93], [-10.5, -0.36, 29.89], [-12.22, -1.9, 29.85], [-7.04, -1.97, 29.88], [-10.8, -3.57, 29.79], [-13.39, 0.12, 29.64], [-12.67, 3.55, 29.7], [-6.29, 2.16, 29.59], [-5.55, -2.08, 28.22], [-9.01, 0.34, 28.21], [-10.39, 2.14, 28.24], [-15.33, 1.85, 27.92], [-8.85, 3.8, 27.89], [-9.4, -3.85, 28.02], [-8.4, -1.8, 27.99], [-12.92, -2.12, 27.73], [-4.06, -0.25, 27.68], [-7.55, 2.03, 27.56], [-6.83, -2.18, 26.46], [-11.37, -3.73, 25.61], [-10.08, -0.02, 26.36], [-12.6, 3.5, 26.54], [-11.3, 1.89, 26.11], [-5.86, 2.1, 26.18], [-12.85, 0.21, 26.1], [-9.84, 3.88, 25.76], [-5.85, -0.16, 26.14], [-11.54, -1.51, 26.11], [-15.89, -1.99, 43.15], [-19.58, 0.35, 42.98], [-16.26, -5.57, 43.1], [-4.45, 1.77, 42.88], [-14.74, -3.8, 42.79], [-3.66, 3.78, 42.74], [-19.03, -1.81, 42.92], [-7.34, 5.42, 42.52], [-14.52, -0.38, 42.59], [-13.49, -5.75, 42.55], [-17.28, -2.1, 41.43], [-5.06, 4.02, 41.17], [-20.65, -0.08, 41.17], [-2.29, 3.55, 41.15], [-17.16, -5.72, 41.07], [-16.51, 1.93, 41.11], [-2.52, 0.32, 40.92], [-15.78, -3.75, 40.9], [-15.94, -0.25, 40.89], [-6.08, 5.97, 40.81], [-13.48, -5.85, 39.48], [-3.57, 4.03, 39.35], [-18.28, -1.8, 39.39], [-13.53, -2.1, 39.26], [-14.4, -0.01, 39.15], [-19.64, -0.0, 39.15], [-4.77, 2.08, 39.05], [-16.35, -5.83, 38.96], [-14.72, -4.04, 38.95], [-4.8, 5.81, 38.85], [-16.92, 1.6, 37.52], [-2.36, 0.21, 37.47], [-2.56, 3.72, 37.43], [-15.77, -0.38, 37.35], [-17.49, -1.92, 37.28], [-6.43, 5.64, 37.31], [-16.04, -3.55, 37.22], [-18.63, 0.08, 37.13], [-13.23, -4.05, 37.16], [-17.41, -5.5, 37.05], [-4.84, 5.65, 35.75], [-3.83, 0.26, 35.68], [-15.7, 2.09, 35.68], [-15.84, -5.83, 35.48], [-3.6, 3.79, 35.43], [-14.69, -3.81, 35.43], [-13.53, -1.8, 35.38], [-18.33, -2.11, 35.18], [-19.7, -0.28, 35.18], [-2.36, 1.94, 35.11], [-6.12, 5.48, 33.8], [-16.14, -3.58, 33.7], [-15.41, -0.11, 33.73], [-13.34, -4.08, 33.64], [-16.54, 1.9, 33.58], [-17.11, -5.66, 33.54], [-18.27, 0.35, 33.5], [-4.65, 3.86, 33.43], [-4.85, 7.37, 33.39], [-17.12, -1.63, 33.33], [-2.41, 1.76, 32.01], [-14.66, -3.59, 31.92], [-7.21, 5.81, 31.9], [-18.77, -2.1, 31.82], [-19.64, -0.01, 31.7], [-14.4, -0.01, 31.7], [-15.86, -5.53, 31.57], [-15.75, 1.77, 31.5], [-3.63, 3.57, 31.48], [-15.88, -1.79, 31.39], [-1.21, 1.57, 30.09], [-18.1, 0.18, 30.02], [-13.59, -3.89, 30.0], [-4.7, 7.19, 29.89], [-6.45, 5.68, 29.8], [-17.48, -1.99, 29.84], [-4.93, 4.07, 29.73], [-2.95, 0.06, 29.67], [-18.45, -4.05, 29.69], [-12.16, -5.52, 29.62], [-15.83, -1.93, 28.28], [-19.58, 0.18, 28.23], [-16.25, -5.54, 28.34], [-4.72, 1.85, 27.99], [-14.64, -3.79, 28.0], [-3.53, 3.86, 27.88], [-18.68, -1.82, 27.87], [-7.38, 5.54, 27.73], [-14.41, -0.23, 27.63], [-13.51, -5.73, 27.71], [-17.02, -2.15, 26.29], [-5.16, 4.19, 26.51], [-20.7, -0.06, 26.28], [-18.53, -3.98, 25.85], [-17.05, -5.67, 26.37], [-16.76, 1.84, 26.16], [-2.43, 0.47, 26.44], [-15.76, -3.87, 26.19], [-16.03, -0.17, 26.03], [-6.06, 6.11, 26.09]], "largest_force_eV_per_A": 0.069}, "run_times": ["structure search with the learned potential PET-MAD and D3 (308 atoms): 556 s on 16 vCPUs (AMD EPYC).", "r²SCAN+rVV10 potentials and edges of a bulk crystal in our DFT code, 2 runs (4 to 40 atoms): 4 to 9 s each on 16 vCPUs (AMD EPYC).", "HSE06 band edges of a bulk crystal in our DFT code (4 atoms): 16 s on 16 vCPUs (AMD EPYC).", "HSE06 band edges of a bulk crystal in our DFT code (40 atoms): 116 s on 60 vCPUs (AMD EPYC).", "r²SCAN+rVV10 relaxation of a slab in our DFT code, 5 runs (108 to 308 atoms): 315 to 2,108 s each on 16 vCPUs (Intel Xeon).", "r²SCAN+rVV10 single point of a slab in our DFT code, 2 runs (308 atoms): 439 to 575 s each on 60 vCPUs (AMD EPYC, Intel Xeon).", "r²SCAN+rVV10 single point of a slab in our DFT code, 3 runs (108 to 200 atoms): 129 to 480 s each on 16 vCPUs (Intel Xeon)."]}